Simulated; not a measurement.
{"formula": "RaTe2", "space_group": "C2/c", "property": "effective masses", "method": {"name": "r²SCAN+rVV10 without spin–orbit coupling or phonons, as the bare bands' conductivity masses, averaged over each edge's carriers at 300 K", "program": "The DFT code and BoltzTraP2 26.3.1", "known_error": "In our tests against HSE06 with spin–orbit coupling, r²SCAN's mean masses were 8% off for the electrons of 12 semiconductors and 13% off for the holes of nine, which were mostly too light."}, "notes": ["A carrier's mass is the harmonic mean over directions.", "The distance to the next band is the least at one k-point, among the states within 0.1 eV of the edge.", "Spin–orbit coupling on its heavy atoms can change the masses markedly.", "Coordinates of k are in the reciprocal axes of the conventional cell.", "The remaining notes are on the crystal's structure and ground state.", "Nearly all the compounds of Ra from which the hull is built are copies of like elements' compounds, so a missing competing phase is likelier than usual.", "Without spin–orbit coupling, a narrow gap in r²SCAN+rVV10 of a compound of Sb, Te, Hg or Tl can be too wide as well as too narrow.", "With spin–orbit coupling a gap in r²SCAN+rVV10 is usually too narrow, so it needn't be nearer the real one than the gap without."], "structure": {"cell": {"a": 10.875, "b": 5.334, "c": 10.07, "beta": 117.46}, "sites": [["Ra", "4e", 0, 0.1153, 0.25], ["Te", "8f", 0.1538, 0.3851, 0.0314]], "relaxed_in": "r²SCAN+rVV10", "starting_structure": "a guess, made by putting other elements into another crystal's structure, with its cell estimated from like compounds, by learned potentials and a fit to DFT's volumes"}, "values": {"electron_mass_mₑ": 0.17, "electron_masses_by_direction_mₑ": {"along a": 0.072, "along b": 0.29, "normal to the ab plane": 5.0}, "electron_density_of_states_mass_mₑ": 0.72, "effective_density_of_conduction_states_at_300_K_per_cm3": 1.5e+19, "conduction_bottom_at": "zone-boundary point k = (1, 0, 0)", "distance_to_the_next_conduction_band_eV": 0.17, "hole_mass_mₑ": 1.3, "hole_masses_by_direction_mₑ": {"along a": 0.65, "along b": 1.8, "normal to the ab plane": 8.2}, "hole_density_of_states_mass_mₑ": 3.5, "effective_density_of_valence_states_at_300_K_per_cm3": 1.7e+20, "valence_top_at": "zone-boundary point k = (0.5, 0.5, −0.5)", "distance_to_the_next_valence_band_eV": 0.18}, "ground_state": {"method": "r²SCAN+rVV10", "program": "dft", "energy_above_hull_meV_per_atom": 31, "magnetic_order": "none"}, "notes_on_the_results": {"notes": ["The remaining notes are on the crystal's structure and ground state.", "Another structure of this formula, one built by analogy with a form of BaTe₂, in space group I4/mcm, lies 22 meV per atom below the crystal."]}, "run_times": {"this_property": ["r²SCAN+rVV10 single point with band energies, 5 runs (6 atoms, 98 k-points): from 11 s (bands at 265 k-points) to 20 s (bands at 285 k-points) on 16 vCPUs, summing to 70 s.", "r²SCAN+rVV10 single point with band energies (6 atoms, 98 k-points, bands at 35 k-points): 34 s on 4 vCPUs (Intel Xeon).", "BoltzTraP2, band interpolation and Boltzmann transport (6 atoms, 5 bands, 622 irreducible k-points): 24 s on 4 vCPUs (AMD EPYC).", "Together these used 23 vCPU-minutes."]}}